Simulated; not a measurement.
{"series": "Ru clusters on Ag(111)", "what_changes": "the number of atoms", "about": "These values are gathered from the members' own records, and the series may have further members that aren't given here. A pair of members is compared in the methods that have both. The methods disagree on it if two put it in opposite orders, each by more than any stated margin, and it's otherwise too close to tell if one is within that margin. Signs are counted likewise. A percentage is null where the mean size is within the margin. Agreement between methods doesn't show that they're right.", "quantities": [{"quantity": "binding of the last atom, against a lone adatom, in eV", "methods_and_checks": ["Slab DFT in our DFT code, on the lowest flat and heaped clusters that a search with learned potentials and DFT found. Each semilocal method relaxed those, and any hybrid's or VASP's values are single points. A positive binding is a gain. One that breaks or much stretches a bond of the slab counts as reacted, and is used only where no other was found, or where most clusters react. A cluster is heaped if an atom sits on top of others, or stands over 1.2 Å above one and clearly further from the slab, so an upright one counts. Any other is called flat, and can be tilted, puckered or even three-dimensional. Either may be a saddle. This method missed our own marks against measurements. In r²SCAN+rVV10, dimers' binding on metals had a median error of 47% (0.09 eV; always guessing the measured median gives 34%), too strong in 6 of 14, with the right sign in 10 of 11 changes over 0.1 eV. Lone atoms' binding, nearly all on metals, had a median error of 26% (0.53 eV; always guessing the measured median gives 15%), too strong in 21 of 26, with the right sign in 48 of 62 changes over 0.1 eV. Whether the flat cluster of six is the lower gave the observed wetting in 50 of 59 pairs, and wrongly said 'wets' in 9 and 'does not wet' in 0, while guessing that metals alone are wetted gets 50. No nitride, silica or passivated face was among these. The search can miss a form's lowest cluster, and the slab, its mesh or a sheet's cell can be too small. A search of twice the effort from another seed, on 25 random pairs whose surface mostly stays intact, ended over 0.1 eV lower for 8 of 129 structures and as much higher for 1 (by at most 1.2 eV, or 11% of that one's binding against free atoms). It found 6 forms that the first hadn't, and missed 3. With a denser mesh (and a metal one layer thicker) or a wider sheet, the binding per atom of 12 clusters of four against free atoms moved by at most 0.09 eV (2%). Heaped less flat moved by at most 0.11 eV (10% of its mean size), but for one case whose new search missed the lowest heap, by 2.0 eV."], "members": [{"member": "2 atoms", "r²SCAN+rVV10": 1.73, "RPBE": 2.05, "PBEsol": 2.48}, {"member": "3 atoms", "r²SCAN+rVV10": 2.17, "RPBE": 2.28, "PBEsol": 2.75}, {"member": "4 atoms", "r²SCAN+rVV10": 2.35, "RPBE": 2.74, "PBEsol": 3.32}, {"member": "5 atoms", "note": "Its own record lists doubts.", "r²SCAN+rVV10": 1.79, "RPBE": 2.31, "PBEsol": 2.73}, {"member": "6 atoms", "note": "Its own record lists doubts.", "r²SCAN+rVV10": 2.52, "RPBE": 3.16, "PBEsol": 3.41}], "agreement": {"margin": 0.05, "all methods": {"on_each_member's_sign": {"agree": 5, "disagree": 0}, "on_each_pair's_order": {"agree": 9, "disagree": 0, "too_close_to_tell": 1}}, "RPBE against r²SCAN+rVV10": {"on_each_member's_sign": {"agree": 5, "disagree": 0}, "on_each_pair's_order": {"agree": 9, "disagree": 0, "too_close_to_tell": 1}, "mean_difference": 0.396, "mean_absolute_difference_as_percent_of_the_mean_size": 18.8, "mean_absolute_difference_in_changes_between_members_as_percent_of_their_mean_size": 58.9}, "PBEsol against r²SCAN+rVV10": {"on_each_member's_sign": {"agree": 5, "disagree": 0}, "on_each_pair's_order": {"agree": 9, "disagree": 0, "too_close_to_tell": 1}, "mean_difference": 0.826, "mean_absolute_difference_as_percent_of_the_mean_size": 39.1, "mean_absolute_difference_in_changes_between_members_as_percent_of_their_mean_size": 45.3}}}, {"quantity": "energy per atom over the bulk metal, in eV", "methods_and_checks": ["Slab DFT in our DFT code, on the lowest flat and heaped clusters that a search with learned potentials and DFT found. Each semilocal method relaxed those, and any hybrid's or VASP's values are single points. A positive binding is a gain. One that breaks or much stretches a bond of the slab counts as reacted, and is used only where no other was found, or where most clusters react. A cluster is heaped if an atom sits on top of others, or stands over 1.2 Å above one and clearly further from the slab, so an upright one counts. Any other is called flat, and can be tilted, puckered or even three-dimensional. Either may be a saddle. This method missed our own marks against measurements. In r²SCAN+rVV10, dimers' binding on metals had a median error of 47% (0.09 eV; always guessing the measured median gives 34%), too strong in 6 of 14, with the right sign in 10 of 11 changes over 0.1 eV. Lone atoms' binding, nearly all on metals, had a median error of 26% (0.53 eV; always guessing the measured median gives 15%), too strong in 21 of 26, with the right sign in 48 of 62 changes over 0.1 eV. Whether the flat cluster of six is the lower gave the observed wetting in 50 of 59 pairs, and wrongly said 'wets' in 9 and 'does not wet' in 0, while guessing that metals alone are wetted gets 50. No nitride, silica or passivated face was among these. The search can miss a form's lowest cluster, and the slab, its mesh or a sheet's cell can be too small. A search of twice the effort from another seed, on 25 random pairs whose surface mostly stays intact, ended over 0.1 eV lower for 8 of 129 structures and as much higher for 1 (by at most 1.2 eV, or 11% of that one's binding against free atoms). It found 6 forms that the first hadn't, and missed 3. With a denser mesh (and a metal one layer thicker) or a wider sheet, the binding per atom of 12 clusters of four against free atoms moved by at most 0.09 eV (2%). Heaped less flat moved by at most 0.11 eV (10% of its mean size), but for one case whose new search missed the lowest heap, by 2.0 eV."], "members": [{"member": "2 atoms", "r²SCAN+rVV10": 3.13, "RPBE": 2.99, "PBEsol": 3.48}, {"member": "3 atoms", "r²SCAN+rVV10": 2.69, "RPBE": 2.57, "PBEsol": 2.98}, {"member": "4 atoms", "r²SCAN+rVV10": 2.43, "RPBE": 2.25, "PBEsol": 2.58}, {"member": "5 atoms", "note": "Its own record lists doubts.", "r²SCAN+rVV10": 2.38, "RPBE": 2.14, "PBEsol": 2.47}, {"member": "6 atoms", "note": "Its own record lists doubts.", "r²SCAN+rVV10": 2.23, "RPBE": 1.93, "PBEsol": 2.27}], "agreement": {"margin": 0.04, "all methods": {"on_each_member's_sign": {"agree": 5, "disagree": 0}, "on_each_pair's_order": {"agree": 10, "disagree": 0}}, "RPBE against r²SCAN+rVV10": {"on_each_member's_sign": {"agree": 5, "disagree": 0}, "on_each_pair's_order": {"agree": 10, "disagree": 0}, "mean_difference": -0.196, "mean_absolute_difference_as_percent_of_the_mean_size": 7.6, "mean_absolute_difference_in_changes_between_members_as_percent_of_their_mean_size": 21.8}, "PBEsol against r²SCAN+rVV10": {"on_each_member's_sign": {"agree": 5, "disagree": 0}, "on_each_pair's_order": {"agree": 10, "disagree": 0}, "mean_difference": 0.184, "mean_absolute_difference_as_percent_of_the_mean_size": 7.2, "mean_absolute_difference_in_changes_between_members_as_percent_of_their_mean_size": 38.9}}}, {"quantity": "heaped less flat, for the whole cluster (positive if flat is lower), in eV", "methods_and_checks": ["Slab DFT in our DFT code, on the lowest flat and heaped clusters that a search with learned potentials and DFT found. Each semilocal method relaxed those, and any hybrid's or VASP's values are single points. A positive binding is a gain. One that breaks or much stretches a bond of the slab counts as reacted, and is used only where no other was found, or where most clusters react. A cluster is heaped if an atom sits on top of others, or stands over 1.2 Å above one and clearly further from the slab, so an upright one counts. Any other is called flat, and can be tilted, puckered or even three-dimensional. Either may be a saddle. This method missed our own marks against measurements. In r²SCAN+rVV10, dimers' binding on metals had a median error of 47% (0.09 eV; always guessing the measured median gives 34%), too strong in 6 of 14, with the right sign in 10 of 11 changes over 0.1 eV. Lone atoms' binding, nearly all on metals, had a median error of 26% (0.53 eV; always guessing the measured median gives 15%), too strong in 21 of 26, with the right sign in 48 of 62 changes over 0.1 eV. Whether the flat cluster of six is the lower gave the observed wetting in 50 of 59 pairs, and wrongly said 'wets' in 9 and 'does not wet' in 0, while guessing that metals alone are wetted gets 50. No nitride, silica or passivated face was among these. The search can miss a form's lowest cluster, and the slab, its mesh or a sheet's cell can be too small. A search of twice the effort from another seed, on 25 random pairs whose surface mostly stays intact, ended over 0.1 eV lower for 8 of 129 structures and as much higher for 1 (by at most 1.2 eV, or 11% of that one's binding against free atoms). It found 6 forms that the first hadn't, and missed 3. With a denser mesh (and a metal one layer thicker) or a wider sheet, the binding per atom of 12 clusters of four against free atoms moved by at most 0.09 eV (2%). Heaped less flat moved by at most 0.11 eV (10% of its mean size), but for one case whose new search missed the lowest heap, by 2.0 eV."], "members": [{"member": "5 atoms", "note": "Its own record lists doubts.", "r²SCAN+rVV10": -0.13, "RPBE": -0.45, "PBEsol": -0.43}, {"member": "6 atoms", "note": "Its own record lists doubts.", "r²SCAN+rVV10": -0.46, "RPBE": -1.01, "PBEsol": -0.84}], "agreement": {"margin": 0.05, "all methods": {"on_each_member's_sign": {"agree": 2, "disagree": 0}, "on_each_pair's_order": {"agree": 1, "disagree": 0}}, "RPBE against r²SCAN+rVV10": {"on_each_member's_sign": {"agree": 2, "disagree": 0}, "on_each_pair's_order": {"agree": 1, "disagree": 0}, "mean_difference": -0.435, "mean_absolute_difference_as_percent_of_the_mean_size": 147.5, "mean_absolute_difference_in_changes_between_members_as_percent_of_their_mean_size": 69.7}, "PBEsol against r²SCAN+rVV10": {"on_each_member's_sign": {"agree": 2, "disagree": 0}, "on_each_pair's_order": {"agree": 1, "disagree": 0}, "mean_difference": -0.34, "mean_absolute_difference_as_percent_of_the_mean_size": 115.3, "mean_absolute_difference_in_changes_between_members_as_percent_of_their_mean_size": 24.2}}}]}